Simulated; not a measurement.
{"formula": "Y10RuIn3", "space_group": "P6_3/mmc", "property": "plasma frequency and Fermi velocity", "method": {"name": "r²SCAN", "program": "The DFT code and BoltzTraP2 26.3.1", "known_error": "In our tests on 28 metals, its plasma frequencies missed the measured ones by 13% in the median and were mostly too high, most of all in the magnets Fe and FeSn, at 1.7 and 2.6 times the measured."}, "notes": ["BoltzTraP2 interpolated the bands from 400 irreducible k-points. The sums over the Fermi surface are at 300 K, without spin–orbit coupling. The plasma frequency is Drude's, unscreened. All electrons are taken to have one mean free path λ, which isn't calculated. Correlations that make electrons heavier are left out."], "values": {"plasma_frequency_eV": 1.37, "rms_fermi_velocity_1e5_m_per_s": 1.59, "resistivity_times_mean_free_path_1e-16_ohm_m2": 46.8, "lowest_plasma_frequency_eV": 1.06, "highest_plasma_frequency_eV": 1.5, "resistivity_times_mean_free_path_along_best_axis_1e-16_ohm_m2": 39.1, "resistivity_times_mean_free_path_along_worst_axis_1e-16_ohm_m2": 77.3}, "structure": {"cell": {"a": 9.826, "c": 9.666}, "sites": [["Y", "2a", 0, 0, 0], ["Y", "6h", 0.5401, 0.0802, 0.25], ["Y", "12k", 0.2106, 0.4212, 0.0615], ["Ru", "2c", "1/3", "2/3", 0.25], ["In", "6h", 0.8819, 0.7638, 0.25]], "relaxed_in": "r²SCAN", "starting_structure": "a guess, made by putting other elements into another crystal's structure, and relaxing or resizing it with learned potentials"}, "ground_state": {"method": "r²SCAN", "program": "dft", "energy_above_hull_meV_per_atom": 4, "magnetic_order": "none"}, "notes_on_the_results": {"notes": ["The plasma frequency is 1.50 eV in the ab plane and 1.06 along c, with a root mean square of 1.37. On their own k-mesh, these sums have 0.82 states per eV and atom at the Fermi level.", "The resistivity times λ is 39.1 × 10⁻¹⁶ Ω m² in the ab plane and 77.3 along c, with a harmonic mean of 46.8."]}, "run_times": {"this_property": ["r²SCAN single point with band energies, 9 runs (28 atoms, 4×4×4 k-mesh): from 37 s (bands at 84 k-points) to 6.2 min (bands at 400 k-points) on 16 vCPUs, summing to 22 min.", "BoltzTraP2, band interpolation and Boltzmann transport, 5 runs (28 atoms, 15 bands): from 3 s (15 irreducible k-points) to 5 s (400 irreducible k-points) on 4 vCPUs (AMD EPYC), summing to 18 s.", "Together these used 5.8 vCPU-hours."]}}